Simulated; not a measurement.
{"property": "segregation of a dopant, solute or vacancy to a planar fault", "host": "Ge", "host_structure": "diamond-cubic", "fault": "intrinsic stacking fault on (1 1 1)", "guest": "Ga on a site of Ge, at a charge of −1", "series": ["Guests on sites of Ge at the intrinsic stacking fault on (1 1 1) in diamond-cubic Ge"], "definition": "A segregation energy is that of the cell with the guest at a site, less that with it at the reference, 12.7 Å from the fault's middle. A negative one means that the fault binds the guest. The cell has a uniform background of opposite charge, and no free carriers. The record is for this charge alone, which needn't be the stable one.", "method": "r²SCAN in VASP 6.6.1, with plane waves and PAW, in a fixed periodic cell of 192 sites, in which the faults lie 26 Å apart and the guest 13.9 Å from its images. The learned potential PET-MAD, which knows no charge, relaxed 20 starts, with the guest or its neighbours pushed off each site. r²SCAN relaxed every atom, from each ideal site, shaken and without symmetry. It took the PAW files Ge and Ga_d, and our own optimiser moved the atoms. Any Bader charges are critic2's, on VASP's grid, and any moments are within the PAW spheres. The plane waves had a cutoff of 350 eV, with Gaussian smearing of 0.01 eV, and energies are taken to zero width. The k-mesh was 2×2×1, shifted off Γ. Each final structure was run with and without spin, unless it had closed shells and a gap of over 0.4 eV, and the lower state kept. HSE06 and PBEsol repeated the main sites as single points on r²SCAN's structures, at 350 and 350 eV. The structures were scaled by 1.004 for PBEsol, which brings the pure host to that functional's own volume. HSE06 began from r²SCAN's spin, at the one k-point (¼, ¼, ¼) and with a coarser grid for the orbitals, and its energies add r²SCAN's change from those to its own mesh and grid. There is no spin–orbit coupling, and no vibration or temperature. Neighbours are listed out to 3.00 Å, or to 1.22 times the nearest one's distance if that is more. The clean fault's and the perfect crystal's values are from smaller cells, with their own meshes and cutoffs. VASP's warning BRMIX is harmless where it comes from starting a charged cell with neutral atoms' densities.", "known_errors": "No segregation energy has been checked against a measurement. Wider or longer cells moved ten guests' energies by 0.003 eV (3%) on average, and at most by 0.019. A search with about three times the starts, and harder shakes, changed one of 32 cases drawn at random by over 0.01 eV: an interstitial H, by 0.08. None of those guests had a lone pair. Any checks and tests that are quoted were made in another program, our DFT code, on like cells. On 33 cases in semiconductors, the two programs' segregation energies differed on average by 0.005 eV (2%) in r²SCAN and 0.004 (2%) in HSE06, and at most by 0.04 of 1.5 eV.", "segregation_energy_on_the_site_nearest_the_fault's_middle_eV": {"r2SCAN": 0.022, "HSE06": 0.016, "PBEsol": 0.026}, "agreement": "The methods agree on the sign. They span 0.01, or 47% of their mean size.", "lowest_site_near_the_fault": {"height_ang": -2.89, "segregation_energy_eV": {"r2SCAN": 0.007, "HSE06": 0.003, "PBEsol": 0.01}}, "sites": [{"height_ang": -0.41, "segregation_energy_eV": {"r2SCAN": 0.022, "HSE06": 0.016, "PBEsol": 0.026}, "r2SCAN": {"without_the_guest": {"stacking": "hexagonal", "neighbours_ang": "3 Ge at 2.462, 1 Ge at 2.476"}, "neighbours_ang": "3 Ge at 2.434, 1 Ge at 2.446", "move_off_the_site_ang": 0.0, "bader_charge_e": 0.3, "gap_on_a_mesh_that_misses_the_band_edges_eV": 0.76}}, {"height_ang": -2.89, "segregation_energy_eV": {"r2SCAN": 0.007, "HSE06": 0.003, "PBEsol": 0.01}, "r2SCAN": {"without_the_guest": {"stacking": "hexagonal", "neighbours_ang": "3 Ge at 2.460, 1 Ge at 2.476"}, "neighbours_ang": "3 Ge at 2.430, 1 Ge at 2.448", "move_off_the_site_ang": 0.0, "bader_charge_e": 0.3, "gap_on_a_mesh_that_misses_the_band_edges_eV": 0.79}}, {"height_ang": -3.71, "segregation_energy_eV": {"r2SCAN": 0.017}, "r2SCAN": {"without_the_guest": {"stacking": "cubic", "neighbours_ang": "4 Ge at 2.460"}, "neighbours_ang": "4 Ge at 2.430", "move_off_the_site_ang": 0.01, "bader_charge_e": 0.3, "gap_on_a_mesh_that_misses_the_band_edges_eV": 0.79}}, {"height_ang": -10.27, "segregation_energy_eV": {"r2SCAN": -0.001}, "r2SCAN": {"without_the_guest": {"stacking": "cubic", "neighbours_ang": "4 Ge at 2.459"}, "neighbours_ang": "4 Ge at 2.429", "move_off_the_site_ang": 0.0, "bader_charge_e": 0.3, "gap_on_a_mesh_that_misses_the_band_edges_eV": 0.85}}, {"height_ang": -12.73, "role": "the reference", "stands_at_eV": 0.0, "r2SCAN": {"without_the_guest": {"stacking": "cubic", "neighbours_ang": "4 Ge at 2.459"}, "neighbours_ang": "4 Ge at 2.429", "move_off_the_site_ang": 0.01, "bader_charge_e": 0.3, "gap_on_a_mesh_that_misses_the_band_edges_eV": 0.87}}], "clean_fault_r2SCAN": {"energy_mJ_per_m2": 77.3, "expansion_along_the_normal_ang": 0.038, "volume_for_each_site_ang3": 22.94}, "perfect_crystal_r2SCAN": {"space_group": "Fd-3m (227)", "unstrained_cell_to_which_the_indices_refer": {"a_ang": 5.68, "b_ang": 5.68, "c_ang": 5.68, "alpha": 90.0, "beta": 90.0, "gamma": 90.0}, "bulk_modulus_at_fixed_shape_and_sites_GPa": 73, "unstrained_gap_on_its_own_denser_mesh_eV": 0.37}, "structures_r2SCAN": {"about": "The atoms are those nearest the guest, in Å from it, with z along the fault's normal.", "cell_ang": [[12.049, -6.957, 0.0], [0.0, 13.913, 0.0], [0.0, 0.0, 26.272]], "at_a_height_of_-0.41_ang": ["Ga 0.000 0.000 0.000", "Ge 1.984 1.147 0.818", "Ge -0.003 -2.293 0.817", "Ge -1.987 1.146 0.816", "Ge -0.002 0.000 -2.446", "Ge 1.987 -3.484 0.017", "Ge 4.012 0.022 0.017", "Ge -1.990 -3.484 0.017", "Ge 2.023 3.466 0.017", "Ge -4.013 0.022 0.016", "Ge -2.025 3.465 0.017", "Ge 1.988 1.150 -3.303", "Ge -0.003 -2.299 -3.303", "Ge -1.993 1.149 -3.304", "Ge 2.016 1.166 3.287", "Ge -0.001 -2.328 3.287", "Ge -2.018 1.166 3.286", "Ge 0.001 0.002 4.103"], "at_the_reference": ["Ga 0.000 0.000 0.000", "Ge 1.984 1.145 -0.802", "Ge 0.000 -2.292 -0.802", "Ge -1.986 1.146 -0.801", "Ge 0.001 -0.001 2.431", "Ge 2.022 1.167 -3.254", "Ge 0.001 -2.335 -3.254", "Ge -2.021 1.167 -3.254", "Ge 2.022 3.464 -0.008", "Ge -1.989 -1.150 3.288", "Ge -4.011 0.018 -0.009", "Ge 0.001 2.298 3.288", "Ge -2.021 3.464 -0.008", "Ge 4.012 0.018 -0.009", "Ge -1.989 -3.484 -0.009", "Ge 1.991 -1.149 3.288", "Ge 1.990 -3.483 -0.009"]}, "run_times": ["r²SCAN relaxation of the perfect crystal, in VASP (2 atoms): 169 s on 16 vCPUs (AMD EPYC).", "r²SCAN relaxation of a fault, with single points of it and of the perfect crystal, in VASP (16 atoms): 243 s on 32 vCPUs (AMD EPYC).", "a search of a guest's sites and forms on the learned potential PET-MAD (192 atoms): 71 s on 16 vCPUs (Intel Xeon).", "r²SCAN runs of the wide cell without a guest, in VASP, 2 runs (192 atoms): 597 to 1,916 s each on 32 vCPUs (AMD EPYC, Intel Xeon).", "r²SCAN relaxation and single point of a guest at one site, in VASP, 5 runs (192 atoms): 1,678 to 2,790 s each on 32 vCPUs (AMD EPYC, Intel Xeon).", "HSE06 single points on r²SCAN's structures, in VASP, 3 runs (192 atoms): 2,173 to 3,208 s each on 32 vCPUs (AMD EPYC, Intel Xeon).", "PBEsol search for the perfect crystal's volume, in VASP (2 atoms): 15 s on 16 vCPUs (AMD EPYC).", "PBEsol single points on r²SCAN's structures, in VASP, 3 runs (192 atoms): 189 to 310 s each on 32 vCPUs (AMD EPYC, Intel Xeon)."]}